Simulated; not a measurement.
{"material": "P6₃/mmc MoTe₂(0001) on I-42m Cu₂CdSnTe₄(101)", "family": "junctions of semiconductors and insulators", "design": {"substrate": "Cu2CdSnTe4", "film": "MoTe2", "fit": 1}, "method": "One abrupt interface between two stoichiometric slabs in vacuum, at 0 K, with the film strained to the substrate. Indices are on the axes of each space group's standard setting. Each crystal was relaxed beforehand in r²SCAN+rVV10 in VASP. The learned potential PET-MAD ranked its faces and endings, and with D3 chose the arrangement, and but for magnetic metals and some other magnets set the film's thinning and inner displacements and each slab's far face, which DFT holds as they are. r²SCAN+rVV10 in our DFT code (PAW, 480 eV, dipole correction) relaxed up to 6 Å on each side of the interface, and the same atoms of each slab alone, for up to three pairs of endings. The values are those of the pair with the highest work of separation less the cost of its two cuts, which is the potential's less what the bare slabs gain in DFT. Band edges are those of the unstrained bulk crystals in HSE06, plus any spin–orbit shift from r²SCAN in VASP, lined up by the atoms' potentials in each slab's middle, and followed to the interface along any field there.", "check_against_measurements": {"summary": "The valence offsets were compared with published measurements on 103 pairs, whatever face was measured, and the conduction offsets on 40, many of them derived from measured gaps. They were 0.91 and 0.93 eV off (root mean square). Half of the valence offsets were within 0.38 eV, but 19 missed by over 1 eV, and the worst by 3.9 eV. Sorted afterwards, those with a face that is said to be made neutral by a partly filled plane, or with a warning of a field, did no better than predicting no change, and those with a gap of over 6 eV were about 1.2 eV off. The work and the dipole are unchecked. About a fifth of the library was added after this comparison: most of its magnets, ordered alloys and semimetals, every crystal of over 24 atoms, and those with Pr, Nd or a noble gas.", "properties": {"valence offset": {"bar": "missed, with a mean error in a change of 0.92 eV, against a bar of 0.35 and 1.76 for predicting no change", "least_change_taken_as_resolved": "0.95 eV"}, "conduction offset": {"bar": "missed, with a mean error in a change of 0.70 eV, against a bar of 0.35 and 1.42 for predicting no change", "least_change_taken_as_resolved": "0.95 eV"}}}, "known_limit": "Our DFT code often warns that a k-mesh, which is shifted off Γ, lacks the crystal's symmetry. For 107 bulk crystals with that warning, the HSE06 gaps were within 0.1 eV of VASP's. Its effect on the slabs is untested.", "warnings": ["Spin–orbit coupling may close or invert Cu₂CdSnTe₄'s gap, which these edges don't allow for, so they may be out by a few tenths of an eV.", "Nothing tests how far the two crystals would react in time, or whether this interface could be grown. Other faces, endings or oxygen contents can give very different values."], "caution": "Some of these results are doubtful; see the notes after them.", "substrate": {"formula": "Cu2CdSnTe4", "space_group": "I-42m", "lattice_lengths_A": [6.214, 6.214, 12.35], "face": "(101)", "cells_in_the_ending": 1, "outer_planes_before_relaxing": "Te, Sn at 0.6 Å, Te at 1.2 Å, Cu at 2.0 Å", "on_the_relaxed_bare_face": "each element's outermost atom lies at a depth of 0.0 Å for Te, 1.0 Å for Sn, 1.8 Å for Cu and 3.2 Å for Cd", "hse06_gap_eV": 0.51, "r2scan_rvv10_gap_without_spin_orbit_coupling_eV": 0.17, "spin_orbit_coupling_included": true, "bare_ionisation_energy_eV": 5.12, "bare_electron_affinity_eV": 4.61}, "film": {"formula": "MoTe2", "space_group": "P6_3/mmc", "lattice_lengths_A": [3.546, 3.546, 14.239], "face": "(0001)", "cells_in_the_ending": 1, "outer_planes_before_relaxing": "Te, Mo at 1.8 Å", "on_the_relaxed_bare_face": "each element's outermost atom lies at a depth of 0.0 Å for Te and 1.8 Å for Mo", "note": "The lattice lengths are the unstrained crystal's, and the bare levels the strained film's.", "hse06_gap_eV": 1.21, "r2scan_rvv10_gap_without_spin_orbit_coupling_eV": 0.9, "spin_orbit_coupling_included": true, "bare_ionisation_energy_eV": 5.1, "bare_electron_affinity_eV": 3.9}, "fit": "8 cells of MoTe₂(0001) on 2 of Cu₂CdSnTe₄(101), with [1-100] along [010], in 85.9 Å² and 160 atoms; the film is strained by +1.2% and −2.5% in the plane and +0.7% along its normal", "values": {"valence_offset_eV": -0.19, "conduction_offset_eV": 0.51, "work_of_separation_J_per_m2": 0.24, "shortest_distance_across_A": 3.65, "interface_dipole_eV": -0.21, "alignment": "straddling (type I), with the lower conduction edge in Cu₂CdSnTe₄ and the higher valence edge in Cu₂CdSnTe₄"}, "standard_errors": {}, "definitions": {"valence_offset_eV": "The film's valence edge less the substrate's.", "conduction_offset_eV": "The film's conduction edge less the substrate's.", "work_of_separation_J_per_m2": "The energy to part the interface into two relaxed slabs, with the film still strained.", "shortest_distance_across_A": "The shortest distance between an atom of the substrate and one of the film.", "interface_dipole_eV": "How far joining raises the film's levels against the substrate's, from where a common vacuum level puts them."}, "search": ["the learned potential PET-MAD, with D3's dispersion, relaxed 32 placings of 2 pairs of endings, and has a work of separation of 0.32 J/m² for this one", "Cu₂CdSnTe₄ ends, before relaxing and in one cell of its face, in Te, Sn at 0.6 Å, Te at 1.2 Å, Cu at 2.0 Å", "MoTe₂ ends, before relaxing and in one cell of its face, in Te, Mo at 1.8 Å"], "other_endings": ["in the same DFT with Cu₂CdSnTe₄ ending in Cu, Te at 0.8 Å, Cd at 1.4 Å, Te at 2.0 Å, which ranks 0.04 J/m² behind: valence offset −0.19 eV, conduction offset +0.51 eV, dipole −0.26 eV and work of separation 0.20 J/m², with a bare ionisation energy of 5.18 eV for Cu₂CdSnTe₄ and Te–Cu nearest across (its joined cell's furthest atom, of Cu, moved 0.92 Å; less sure, for a rearranged bare slab)"], "bonding": "shortest distance across 3.65 Å (Te–Sn, the film's atom first); contacts within 1.17 times their covalent radii and 0.7 Å of both atoms' shortest: none", "structure": {"cell_A": [[6.214, 0.0, 0.0], [0.0, 13.825, 0.0], [0.0, 0.0, 64.0]], "symbols": "Cu Te Cd Te Cu Te Sn Te Cu Te Cd Te Cu Te Sn Te Cu Te Cd Te Cu Te Sn Te Cu Te Cd Te Cu Te Sn Te Cu Te Cd Te Cu Te Sn Te Cu Te Cd Te Cu Te Sn Te Cu Te Cd Te Cu Te Sn Te Cu Te Cd Te Cu Te Sn Te Te Mo Te Te Mo Te Te Mo Te Te Mo Te Te Mo Te Te Mo Te Te Mo Te Te Mo Te Te Mo Te Te Mo Te Te Mo Te Te Mo Te Te Mo Te Te Mo Te Te Mo Te Te Mo Te Te Mo Te Te Mo Te Te Mo Te Te Mo Te Te Mo Te Te Mo Te Te Mo Te Te Mo Te Te Mo Te Te Mo Te Te Mo Te Te Mo Te Te Mo Te Te Mo Te Te Mo Te Te Mo Te", "substrate_atoms": 64, "positions_from_the_learned_potential_A": [[3.39, 5.9, 8.39], [2.05, 0.39, 7.53], [0.6, 2.09, 9.09], [1.41, 4.84, 9.39], [5.99, 6.87, 9.92], [4.62, 1.74, 10.83], [3.13, 4.05, 11.45], [4.64, 6.31, 12.05], [0.0, 1.29, 12.83], [1.57, 3.18, 13.61], [0.0, 5.45, 14.22], [4.67, 0.81, 14.83], [3.11, 2.69, 15.61], [4.65, 4.58, 16.41], [3.11, 6.84, 16.99], [1.54, 2.19, 17.58], [0.0, 4.09, 18.38], [1.57, 5.97, 19.16], [3.11, 1.33, 19.77], [4.67, 3.6, 20.38], [3.11, 5.48, 21.16], [1.54, 0.46, 21.96], [0.0, 2.72, 22.54], [1.54, 4.98, 23.13], [6.21, 6.88, 23.95], [4.71, 1.89, 24.71], [3.05, 4.13, 25.4], [4.6, 6.42, 25.91], [0.19, 1.42, 26.63], [1.93, 2.98, 27.77], [0.19, 5.43, 27.88], [4.42, 1.18, 28.25], [0.28, 12.81, 8.39], [5.16, 7.3, 7.53], [3.71, 9.01, 9.09], [4.52, 11.76, 9.39], [2.88, 13.78, 9.92], [1.51, 8.65, 10.83], [0.03, 10.96, 11.45], [1.53, 13.22, 12.05], [3.11, 8.21, 12.83], [4.67, 10.09, 13.61], [3.11, 12.36, 14.22], [1.57, 7.72, 14.83], [0.0, 9.6, 15.61], [1.54, 11.5, 16.41], [0.0, 13.76, 16.99], [4.65, 9.1, 17.58], [3.11, 11.0, 18.38], [4.67, 12.88, 19.16], [0.0, 8.24, 19.77], [1.57, 10.51, 20.38], [0.0, 12.39, 21.16], [4.65, 7.38, 21.96], [3.11, 9.64, 22.54], [4.65, 11.9, 23.13], [3.14, 13.82, 23.92], [1.57, 8.79, 24.71], [6.08, 10.99, 25.44], [1.55, 13.22, 25.82], [3.2, 8.46, 26.71], [4.67, 10.29, 27.73], [2.93, 12.53, 28.21], [1.34, 7.86, 28.36], [1.96, 5.8, 56.47], [3.01, 4.07, 54.68], [1.96, 5.8, 52.87], [3.05, 4.08, 49.38], [2.0, 5.81, 47.57], [3.04, 4.08, 45.77], [1.99, 5.8, 42.21], [3.04, 4.07, 40.41], [1.99, 5.8, 38.6], [3.07, 4.06, 35.11], [2.03, 5.78, 33.3], [3.07, 4.05, 31.49], [1.96, 9.26, 56.47], [3.01, 7.53, 54.68], [1.96, 9.26, 52.87], [3.05, 7.53, 49.38], [2.0, 9.26, 47.57], [3.04, 7.53, 45.77], [1.99, 9.26, 42.21], [3.04, 7.53, 40.41], [1.99, 9.26, 38.6], [3.07, 7.51, 35.11], [2.01, 9.24, 33.32], [3.09, 7.52, 31.52], [5.07, 7.53, 56.47], [6.12, 5.8, 54.68], [5.07, 7.53, 52.87], [6.15, 5.8, 49.38], [5.1, 7.53, 47.57], [6.15, 5.81, 45.77], [5.1, 7.53, 42.21], [6.15, 5.8, 40.41], [5.1, 7.53, 38.6], [6.18, 5.78, 35.11], [5.14, 7.52, 33.32], [6.17, 5.78, 31.51], [1.96, 12.71, 56.47], [3.01, 10.98, 54.68], [1.96, 12.71, 52.87], [3.05, 10.99, 49.38], [2.0, 12.72, 47.57], [3.04, 10.99, 45.77], [1.99, 12.72, 42.21], [3.04, 10.99, 40.41], [1.99, 12.72, 38.6], [3.06, 10.97, 35.12], [1.99, 12.69, 33.33], [3.06, 10.96, 31.52], [5.07, 10.98, 56.47], [6.12, 9.26, 54.68], [5.07, 10.98, 52.87], [6.15, 9.26, 49.38], [5.1, 10.99, 47.57], [6.15, 9.26, 45.77], [5.1, 10.99, 42.21], [6.15, 9.26, 40.41], [5.1, 10.99, 38.6], [6.17, 9.25, 35.12], [5.12, 10.98, 33.33], [6.17, 9.26, 31.53], [1.96, 2.34, 56.47], [3.01, 0.62, 54.68], [1.96, 2.34, 52.87], [3.05, 0.62, 49.38], [2.0, 2.35, 47.57], [3.04, 0.62, 45.77], [1.99, 2.35, 42.21], [3.04, 0.62, 40.41], [1.99, 2.35, 38.6], [3.06, 0.6, 35.11], [2.01, 2.34, 33.31], [3.04, 0.59, 31.53], [5.07, 0.62, 56.47], [6.12, 12.71, 54.68], [5.07, 0.62, 52.87], [6.15, 12.72, 49.38], [5.1, 0.62, 47.57], [6.15, 12.72, 45.77], [5.1, 0.62, 42.21], [6.15, 12.72, 40.41], [5.1, 0.62, 38.6], [6.16, 12.71, 35.12], [5.12, 0.6, 33.3], [6.16, 12.69, 31.49], [5.07, 4.07, 56.47], [6.12, 2.34, 54.68], [5.07, 4.07, 52.87], [6.15, 2.35, 49.38], [5.1, 4.08, 47.57], [6.15, 2.35, 45.77], [5.1, 4.08, 42.21], [6.15, 2.35, 40.41], [5.1, 4.08, 38.6], [6.17, 2.33, 35.11], [5.12, 4.06, 33.31], [6.17, 2.33, 31.5]], "relaxed_positions_A": [[3.39, 5.9, 8.39], [2.05, 0.39, 7.53], [0.6, 2.09, 9.09], [1.41, 4.84, 9.39], [5.99, 6.87, 9.92], [4.62, 1.74, 10.83], [3.13, 4.05, 11.45], [4.64, 6.31, 12.05], [0.0, 1.29, 12.83], [1.57, 3.18, 13.61], [0.0, 5.45, 14.22], [4.67, 0.81, 14.83], [3.11, 2.69, 15.61], [4.65, 4.58, 16.41], [3.11, 6.84, 16.99], [1.54, 2.19, 17.58], [0.0, 4.09, 18.38], [1.57, 5.97, 19.16], [3.11, 1.33, 19.77], [4.67, 3.6, 20.38], [3.11, 5.48, 21.16], [1.54, 0.46, 21.96], [0.0, 2.72, 22.54], [1.54, 4.98, 23.13], [6.21, 6.89, 23.95], [4.71, 1.88, 24.71], [3.03, 4.08, 25.38], [4.61, 6.37, 25.9], [0.21, 1.43, 26.6], [1.87, 3.04, 27.76], [0.22, 5.52, 27.92], [4.42, 1.13, 28.2], [0.28, 12.81, 8.39], [5.16, 7.3, 7.53], [3.71, 9.01, 9.09], [4.52, 11.76, 9.39], [2.88, 13.78, 9.92], [1.51, 8.65, 10.83], [0.03, 10.96, 11.45], [1.53, 13.22, 12.05], [3.11, 8.21, 12.83], [4.67, 10.09, 13.61], [3.11, 12.36, 14.22], [1.57, 7.72, 14.83], [0.0, 9.6, 15.61], [1.54, 11.5, 16.41], [0.0, 13.76, 16.99], [4.65, 9.1, 17.58], [3.11, 11.0, 18.38], [4.67, 12.88, 19.16], [0.0, 8.24, 19.77], [1.57, 10.51, 20.38], [0.0, 12.39, 21.16], [4.65, 7.38, 21.96], [3.11, 9.64, 22.54], [4.65, 11.9, 23.13], [3.14, 13.83, 23.91], [1.57, 8.79, 24.71], [6.07, 10.98, 25.4], [1.52, 13.21, 25.81], [3.22, 8.39, 26.68], [4.76, 10.17, 27.73], [3.05, 12.49, 28.08], [1.28, 8.02, 28.32], [1.94, 5.79, 56.52], [2.98, 4.06, 54.72], [1.93, 5.79, 52.92], [3.02, 4.06, 49.43], [1.97, 5.79, 47.62], [3.02, 4.06, 45.82], [1.97, 5.79, 42.26], [3.02, 4.06, 40.45], [1.97, 5.79, 38.65], [3.04, 4.07, 35.15], [2.01, 5.79, 33.33], [3.05, 4.06, 31.53], [1.94, 9.24, 56.52], [2.98, 7.52, 54.72], [1.93, 9.24, 52.92], [3.02, 7.52, 49.43], [1.97, 9.25, 47.62], [3.02, 7.52, 45.82], [1.97, 9.25, 42.26], [3.02, 7.52, 40.45], [1.97, 9.25, 38.65], [3.05, 7.52, 35.14], [1.99, 9.24, 33.33], [3.06, 7.52, 31.53], [5.04, 7.52, 56.52], [6.09, 5.79, 54.72], [5.04, 7.52, 52.92], [6.13, 5.79, 49.43], [5.08, 7.52, 47.62], [6.12, 5.79, 45.82], [5.07, 7.52, 42.26], [6.12, 5.79, 40.45], [5.08, 7.52, 38.65], [6.16, 5.79, 35.13], [5.1, 7.52, 33.34], [6.15, 5.78, 31.55], [1.94, 12.7, 56.52], [2.98, 10.97, 54.72], [1.93, 12.7, 52.92], [3.02, 10.98, 49.43], [1.97, 12.71, 47.62], [3.02, 10.98, 45.82], [1.97, 12.7, 42.26], [3.02, 10.98, 40.45], [1.97, 12.7, 38.65], [3.03, 10.97, 35.14], [1.96, 12.69, 33.35], [3.03, 10.99, 31.53], [5.04, 10.97, 56.52], [6.09, 9.24, 54.72], [5.04, 10.97, 52.92], [6.13, 9.25, 49.43], [5.08, 10.98, 47.62], [6.12, 9.25, 45.82], [5.07, 10.98, 42.26], [6.12, 9.25, 40.45], [5.08, 10.98, 38.65], [6.15, 9.25, 35.13], [5.08, 10.99, 33.34], [6.14, 9.27, 31.55], [1.94, 2.33, 56.52], [2.98, 0.6, 54.72], [1.93, 2.33, 52.92], [3.02, 0.61, 49.43], [1.97, 2.34, 47.62], [3.02, 0.61, 45.82], [1.97, 2.33, 42.26], [3.02, 0.61, 40.45], [1.97, 2.34, 38.65], [3.03, 0.6, 35.14], [1.98, 2.35, 33.36], [3.01, 0.61, 31.58], [5.04, 0.6, 56.52], [6.09, 12.7, 54.72], [5.04, 0.6, 52.92], [6.13, 12.7, 49.43], [5.08, 0.61, 47.62], [6.12, 12.71, 45.82], [5.07, 0.61, 42.26], [6.12, 12.7, 40.45], [5.08, 0.61, 38.65], [6.13, 12.71, 35.15], [5.1, 0.61, 33.34], [6.14, 12.71, 31.52], [5.04, 4.06, 56.52], [6.09, 2.33, 54.72], [5.04, 4.06, 52.92], [6.13, 2.33, 49.43], [5.08, 4.06, 47.62], [6.12, 2.34, 45.82], [5.07, 4.06, 42.26], [6.12, 2.33, 40.45], [5.08, 4.06, 38.65], [6.14, 2.33, 35.16], [5.09, 4.05, 33.35], [6.15, 2.34, 31.54]], "largest_force_eV_per_A": 0.073}, "notes_on_the_results": {"warnings": ["The joined cell has next to no gap in r²SCAN, so the offsets depend on how the states there are filled."]}, "run_times": ["structure search with the learned potential PET-MAD and D3 (160 atoms): 266 s on 16 vCPUs (AMD EPYC).", "r²SCAN+rVV10 potentials and edges of a bulk crystal in our DFT code, 2 runs (6 to 8 atoms): 4 to 8 s each on 16 vCPUs (AMD EPYC).", "HSE06 band edges of a bulk crystal in our DFT code, 2 runs (6 to 8 atoms): 22 to 31 s each on 16 vCPUs (Intel Xeon).", "r²SCAN+rVV10 relaxation of a slab in our DFT code, 5 runs (64 to 160 atoms): 76 to 1,513 s each on 16 vCPUs (AMD EPYC, Intel Xeon).", "r²SCAN+rVV10 single point of a slab in our DFT code, 5 runs (64 to 160 atoms): 51 to 403 s each on 16 vCPUs (AMD EPYC)."]}